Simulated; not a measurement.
{"material": "Fm-3m PbS(110) on I-42d CuAlTe₂(110)", "family": "junctions of semiconductors and insulators", "design": {"substrate": "CuAlTe2", "film": "PbS", "fit": 1}, "method": "One abrupt interface between two stoichiometric slabs in vacuum, at 0 K, with the film strained to the substrate. Indices are on the axes of each space group's standard setting. Each crystal was relaxed beforehand in r²SCAN+rVV10 in VASP. The learned potential PET-MAD ranked its faces and endings, and with D3 chose the arrangement, and but for magnetic metals and some other magnets set the film's thinning and inner displacements and each slab's far face, which DFT holds as they are. r²SCAN+rVV10 in our DFT code (PAW, 480 eV, dipole correction) relaxed up to 6 Å on each side of the interface, and the same atoms of each slab alone, for up to three pairs of endings. The values are those of the pair with the highest work of separation less the cost of its two cuts, which is the potential's less what the bare slabs gain in DFT. Band edges are those of the unstrained bulk crystals in HSE06, plus any spin–orbit shift, lined up by the atoms' potentials in each slab's middle, and followed to the interface along any field there. The spin–orbit shifts of PbS are HSE06's own, on that build. They're how far the whole zone's edges move, against the mean potential, when the coupling is turned on. The spin–orbit shifts of CuAlTe₂ are from r²SCAN in VASP.", "check_against_measurements": {"summary": "The valence offsets were compared with published measurements on 103 pairs, whatever face was measured, and the conduction offsets on 40, many of them derived from measured gaps. They were 0.91 and 0.93 eV off (root mean square). Half of the valence offsets were within 0.38 eV, but 19 missed by over 1 eV, and the worst by 3.9 eV. Sorted afterwards, those with a face that is said to be made neutral by a partly filled plane, or with a warning of a field, did no better than predicting no change, and those with a gap of over 6 eV were about 1.2 eV off. The work and the dipole are unchecked. About a fifth of the library was added after this comparison: most of its magnets, ordered alloys and semimetals, every crystal of over 24 atoms, and those with Pr, Nd or a noble gas.", "properties": {"valence offset": {"bar": "missed, with a mean error in a change of 0.92 eV, against a bar of 0.35 and 1.76 for predicting no change", "least_change_taken_as_resolved": "0.95 eV"}, "conduction offset": {"bar": "missed, with a mean error in a change of 0.70 eV, against a bar of 0.35 and 1.42 for predicting no change", "least_change_taken_as_resolved": "0.95 eV"}}}, "known_limit": "Our DFT code often warns that a k-mesh, which is shifted off Γ, lacks the crystal's symmetry. For 107 bulk crystals with that warning, the HSE06 gaps were within 0.1 eV of VASP's. Its effect on the slabs is untested.", "warnings": ["Nothing tests how far the two crystals would react in time, or whether this interface could be grown. Other faces, endings or oxygen contents can give very different values."], "caution": "Some of these results are doubtful; see the notes after them.", "substrate": {"formula": "CuAlTe2", "space_group": "I-42d", "lattice_lengths_A": [6.017, 6.017, 11.96], "face": "(110)", "cells_in_the_ending": 1, "outer_planes_before_relaxing": "CuAlTe₂, CuAlTe₂ at 2.2 Å", "on_the_relaxed_bare_face": "each element's outermost atom lies at a depth of 0.0 Å for Te, 1.0 Å for Cu and 1.1 Å for Al", "hse06_gap_eV": 2.11, "r2scan_rvv10_gap_without_spin_orbit_coupling_eV": 1.69, "spin_orbit_coupling_included": true, "bare_ionisation_energy_eV": 5.33, "bare_electron_affinity_eV": 3.22}, "film": {"formula": "PbS", "space_group": "Fm-3m", "lattice_lengths_A": [5.944, 5.944, 5.944], "face": "(110)", "cells_in_the_ending": 1, "outer_planes_before_relaxing": "PbS, PbS at 2.1 Å", "on_the_relaxed_bare_face": "each element's outermost atom lies at a depth of 0.0 Å for Pb and 0.1 Å for S", "note": "The lattice lengths are the unstrained crystal's, and the bare levels the strained film's.", "hse06_gap_eV": 0.3, "r2scan_rvv10_gap_without_spin_orbit_coupling_eV": 0.59, "spin_orbit_coupling_included": true, "bare_ionisation_energy_eV": 4.55, "bare_electron_affinity_eV": 4.25}, "fit": "2 cells of PbS(110) on 1 of CuAlTe₂(110), with [1-12] along [1-11], in 50.9 Å² and 80 atoms; the film is strained by +1.2% and +0.6% in the plane and −0.9% along its normal", "values": {"valence_offset_eV": -0.09, "conduction_offset_eV": -1.9, "work_of_separation_J_per_m2": 0.96, "shortest_distance_across_A": 2.23, "interface_dipole_eV": -0.86, "alignment": "between types I and II, as the two valence edges are nearly level"}, "standard_errors": {}, "definitions": {"valence_offset_eV": "The film's valence edge less the substrate's.", "conduction_offset_eV": "The film's conduction edge less the substrate's.", "work_of_separation_J_per_m2": "The energy to part the interface into two relaxed slabs, with the film still strained.", "shortest_distance_across_A": "The shortest distance between an atom of the substrate and one of the film.", "interface_dipole_eV": "How far joining raises the film's levels against the substrate's, from where a common vacuum level puts them."}, "search": ["the learned potential PET-MAD, with D3's dispersion, relaxed 32 placings, and has a work of separation of 0.93 J/m² for this one", "CuAlTe₂ ends, before relaxing and in one cell of its face, in CuAlTe₂, CuAlTe₂ at 2.2 Å", "PbS ends, before relaxing and in one cell of its face, in PbS, PbS at 2.1 Å"], "other_endings": [], "bonding": "shortest distance across 2.23 Å (S–Al, the film's atom first); contacts within 1.17 times their covalent radii and 0.7 Å of both atoms' shortest: S–Al 2.0 per nm² at 2.23 Å, S–Cu 2.0 per nm² at 2.29 Å, Pb–Te 3.9 per nm² at 3.24–3.28 Å", "structure": {"cell_A": [[7.339, 0.0, 0.0], [-2.406, 6.934, 0.0], [0.0, 0.0, 53.76]], "symbols": "Te Cu Al Te Te Cu Al Te Te Cu Al Te Te Cu Al Te Te Cu Al Te Te Cu Al Te Te Cu Al Te Te Cu Al Te Te Cu Al Te Pb S Pb S Pb S Pb S Pb S Pb S Pb S Pb S Pb S Pb S Pb S Pb S Pb S Pb S Pb S Pb S Pb S Pb S Pb S Pb S Pb S Pb S", "substrate_atoms": 36, "positions_from_the_learned_potential_A": [[2.34, 6.09, 7.03], [6.93, 0.31, 7.73], [1.87, 3.65, 7.82], [-0.09, 2.57, 6.69], [-1.19, 6.0, 9.2], [-0.84, 3.4, 8.98], [3.65, 0.07, 9.19], [3.84, 2.68, 9.22], [0.06, 2.6, 11.28], [2.49, 3.47, 11.26], [4.92, 6.9, 11.32], [2.44, 6.05, 11.35], [3.66, 2.57, 13.4], [1.26, 6.93, 13.44], [-1.2, 3.47, 13.44], [-1.17, 6.1, 13.48], [2.5, 6.1, 15.53], [-2.41, 6.93, 15.57], [2.47, 3.47, 15.57], [-0.01, 2.57, 15.61], [-1.21, 6.04, 17.66], [-1.2, 3.47, 17.7], [1.26, 6.93, 17.7], [3.71, 2.63, 17.73], [0.06, 2.62, 19.76], [2.5, 3.45, 19.85], [4.93, 6.93, 19.83], [2.47, 6.02, 19.83], [3.71, 2.54, 21.93], [1.24, 6.91, 21.89], [-1.19, 3.47, 21.89], [-1.19, 6.09, 22.01], [2.43, 6.09, 23.98], [4.94, 6.83, 24.18], [2.6, 3.5, 24.11], [0.08, 2.57, 23.98], [0.41, 4.92, 47.07], [3.12, 3.0, 46.99], [1.78, 1.35, 45.17], [-0.66, 3.08, 45.25], [0.53, 4.84, 42.89], [3.16, 2.97, 42.86], [1.82, 1.31, 40.88], [-0.61, 3.04, 40.88], [0.62, 4.78, 38.8], [3.06, 3.04, 38.8], [1.82, 1.31, 36.71], [-0.61, 3.04, 36.71], [0.62, 4.78, 34.63], [3.06, 3.04, 34.63], [1.82, 1.31, 32.55], [-0.61, 3.04, 32.55], [0.62, 4.76, 30.5], [3.07, 3.03, 30.49], [1.79, 1.28, 28.32], [-0.63, 3.04, 28.39], [0.53, 4.89, 26.4], [3.22, 2.92, 26.18], [5.29, 1.46, 47.07], [-1.75, 6.47, 46.99], [4.24, 4.81, 45.17], [1.8, 6.54, 45.25], [5.41, 1.38, 42.89], [-1.72, 6.44, 42.86], [4.29, 4.78, 40.88], [1.85, 6.51, 40.88], [5.49, 1.31, 38.8], [-1.82, 6.51, 38.8], [4.29, 4.78, 36.71], [1.85, 6.51, 36.71], [5.49, 1.31, 34.63], [-1.82, 6.51, 34.63], [4.29, 4.78, 32.55], [1.85, 6.51, 32.55], [5.47, 1.34, 30.5], [-1.8, 6.5, 30.4], [4.33, 4.79, 28.31], [1.85, 6.52, 28.38], [5.51, 1.24, 26.4], [-1.7, 6.44, 26.33]], "relaxed_positions_A": [[2.34, 6.09, 7.03], [6.93, 0.31, 7.73], [1.87, 3.65, 7.82], [-0.09, 2.57, 6.69], [-1.19, 6.0, 9.2], [-0.84, 3.4, 8.98], [3.65, 0.07, 9.19], [3.84, 2.68, 9.22], [0.06, 2.6, 11.28], [2.49, 3.47, 11.26], [4.92, 6.9, 11.32], [2.44, 6.05, 11.35], [3.66, 2.57, 13.4], [1.26, 6.93, 13.44], [-1.2, 3.47, 13.44], [-1.17, 6.1, 13.48], [2.5, 6.1, 15.53], [-2.41, 6.93, 15.57], [2.47, 3.47, 15.57], [-0.01, 2.57, 15.61], [-1.21, 6.04, 17.66], [-1.2, 3.47, 17.7], [1.26, 6.93, 17.7], [3.71, 2.63, 17.73], [0.06, 2.63, 19.76], [2.49, 3.45, 19.84], [4.94, 6.93, 19.83], [2.46, 6.02, 19.84], [3.7, 2.54, 21.92], [1.25, 6.91, 21.89], [-1.19, 3.47, 21.9], [-1.18, 6.1, 22.02], [2.42, 6.1, 24.0], [4.94, 6.81, 24.17], [2.6, 3.5, 24.11], [0.08, 2.56, 24.0], [0.42, 4.91, 47.04], [3.13, 2.99, 46.96], [1.78, 1.34, 45.14], [-0.65, 3.07, 45.22], [0.54, 4.83, 42.86], [3.16, 2.96, 42.83], [1.83, 1.3, 40.85], [-0.6, 3.04, 40.85], [0.63, 4.77, 38.77], [3.07, 3.04, 38.77], [1.83, 1.3, 36.69], [-0.6, 3.04, 36.69], [0.63, 4.77, 34.6], [3.07, 3.04, 34.6], [1.83, 1.3, 32.52], [-0.6, 3.04, 32.52], [0.63, 4.76, 30.48], [3.08, 3.03, 30.49], [1.76, 1.31, 28.31], [-0.6, 3.01, 28.39], [0.51, 4.91, 26.39], [3.17, 2.95, 26.2], [5.3, 1.45, 47.04], [-1.74, 6.46, 46.96], [4.25, 4.8, 45.14], [1.81, 6.53, 45.22], [5.41, 1.37, 42.86], [-1.71, 6.43, 42.83], [4.3, 4.77, 40.85], [1.86, 6.5, 40.85], [5.5, 1.3, 38.77], [-1.81, 6.5, 38.77], [4.3, 4.77, 36.69], [1.86, 6.5, 36.69], [5.5, 1.3, 34.6], [-1.81, 6.5, 34.6], [4.3, 4.77, 32.52], [1.86, 6.5, 32.52], [5.47, 1.34, 30.48], [-1.79, 6.5, 30.4], [4.3, 4.8, 28.29], [1.88, 6.5, 28.37], [5.5, 1.25, 26.39], [-1.76, 6.48, 26.35]], "largest_force_eV_per_A": 0.048}, "notes_on_the_results": {"warnings": ["Spin–orbit coupling may close or invert PbS's gap, so its edges may be out by a few tenths of an eV.", "The comparison with measurements had no search of the whole zone, and took every spin–orbit shift from r²SCAN, so it doesn't test how the edges of PbS are found here."]}, "run_times": ["structure search with the learned potential PET-MAD and D3 (80 atoms): 233 s on 16 vCPUs (AMD EPYC).", "r²SCAN+rVV10 potentials and edges of a bulk crystal in our DFT code, 2 runs (2 to 8 atoms): 5 to 8 s each on 16 vCPUs (AMD EPYC).", "HSE06 band edges of a bulk crystal in our DFT code, 2 runs (2 to 8 atoms): 8 to 17 s each on 16 vCPUs (AMD EPYC).", "r²SCAN+rVV10 relaxation of a slab in our DFT code, 3 runs (36 to 80 atoms): 28 to 71 s each on 16 vCPUs (AMD EPYC).", "r²SCAN+rVV10 single point of a slab in our DFT code, 3 runs (36 to 80 atoms): 24 to 106 s each on 16 vCPUs (AMD EPYC, Intel Xeon).", "HSE06 band edges of CuAlTe₂, at listed points and over the zone, in our DFT code (8 atoms): 19 s on 16 vCPUs (AMD EPYC).", "HSE06 band edges of PbS, at listed points and over the zone, in our DFT code (2 atoms): 9 s on 16 vCPUs (AMD EPYC).", "HSE06 band edges of PbS over the zone, without and with spin–orbit coupling, each started from r²SCAN, in our DFT code (2 atoms): 54 s on 16 vCPUs (Intel Xeon)."]}